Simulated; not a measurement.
{"formula": "Pt5Ga2", "space_group": "Pnma", "property": "Bader charges", "method": {"name": "r²SCAN, with Bader's analysis of the density", "program": "our DFT code", "known_error": "In our tests on over 100 crystals, our DFT code's and VASP's mean charges of an element differed by 0.01 e in the median, and by about 0.3 e at most, in perchlorates, where our DFT code's match a calculation with all the electrons."}, "notes": ["Sites are numbered by element in the order of the structure's list, and are given only where an element's atoms differ by 0.05 e or more.", "A Bader charge is not an oxidation state: in a salt it's usually smaller, and in an alloy it also counts how the atoms share the space.", "Our own script averages the atoms' charges, and gives any maximum of the density on a bond between two like atoms of a non-metal or metalloid to those atoms.", "Electrons between the atoms, as in an electride, count as an atom's unless the density has a maximum there.", "The values leave out spin–orbit coupling."], "structure": {"cell": {"a": 5.499, "b": 4.084, "c": 18.677}, "sites": [["Pt", "4c", 0.0319, 0.25, 0.0888], ["Pt", "4c", 0.0353, 0.25, 0.3801], ["Pt", "4c", 0.1654, 0.25, 0.8199], ["Pt", "4c", 0.1396, 0.25, 0.2337], ["Pt", "4c", 0.1676, 0.25, 0.5302], ["Ga", "4c", 0.1737, 0.25, 0.6743], ["Ga", "4c", 0.1993, 0.25, 0.9569]], "relaxed_in": "r²SCAN", "starting_structure": "a guess, made by putting other elements into another crystal's structure, and relaxing or resizing it with learned potentials"}, "values": {"mean_charges_e": {"Pt": -0.39, "Ga": 0.98}, "charges_of_unlike_sites_e": {"Pt1": -0.4, "Pt2": -0.35, "Pt3": -0.4, "Pt4": -0.31, "Pt5": -0.49}, "mean_basin_volumes_Å3": {"Pt": 17.0, "Ga": 9.9}}, "ground_state": {"method": "r²SCAN", "program": "our DFT code", "energy_above_hull_meV_per_atom": 20, "magnetic_order": "none"}, "run_times": {"this_property": ["Our DFT code, r²SCAN single point with Bader charges (28 atoms, 216 k-points): 80 s on 16 vCPUs (Intel Xeon)."]}}